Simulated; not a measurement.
{"series": "Adsorption of pyridine on monoclinic HfO₂(-111), beyond DFT", "what_changes": "how the surface is ended", "about": "These values are gathered from the members' own records, and the series may have further members that aren't given here. A pair of members is compared in the methods that have both. The methods disagree on it if two put it in opposite orders, each by more than any stated margin, and it's otherwise too close to tell if one is within that margin. Signs are counted likewise. A percentage is null where the mean size is within the margin. Agreement between methods doesn't show that they're right.", "quantities": [{"quantity": "adsorption energy, in eV", "methods_and_checks": ["Plane-wave PAW DFT, with one adsorbate in a periodic slab's cell. A learned potential proposed the poses, r²SCAN+rVV10 relaxed the best, and the other functionals took its lowest structure, which they relaxed again on metals and left as it was elsewhere, so another form may be lower in them. Each value is for the lowest structure found in which the adsorbate stays whole, counted from the clean slab and the free adsorbate, and is negative for binding. A member that reacted in every start, or in effect in its lowest structure, is missing. Reactions weren't searched for and no barrier was calculated, so a member with no remark on a lower product may be only metastable too. Members can also differ in their cell, as each one's coverage shows, and unlike surfaces in their slab's thickness and in how fully they're ended. The methods beyond DFT are single points on r²SCAN+rVV10's structures. The RPA takes the whole slab and PBEsol's orbitals, and rSE adds renormalised single excitations. A CCSD(T)-corrected value is RPA+rSE's on the slab, or failing that r²SCAN+rVV10's, plus CCSD(T)'s difference from it on a capped cluster."], "members": [{"member": "bare monoclinic HfO₂(-111)", "note": "0.8 per nm²; N bonded to the surface's Hf at 2.37 Å; in RPA+rSE its class is unchecked against measurements", "RPA+rSE": -1.55, "RPA": -1.38, "r²SCAN+rVV10": -1.52, "rev-vdW-DF2": -1.34, "RPBE-D3": -1.29, "HSE06-D3": -1.56, "ωB97M-V": -1.55}, {"member": "chlorinated monoclinic HfO₂(-111), with 2.3 terminal Cl and 6.9 bridging Cl per nm²", "note": "0.8 per nm²; no bond to the surface; in r²SCAN+rVV10 its class is unchecked against measurements; in RPA+rSE its class is unchecked against measurements", "RPA+rSE": -0.51, "RPA": -0.41, "r²SCAN+rVV10": -0.47, "rev-vdW-DF2": -0.42, "RPBE-D3": -0.44, "HSE06-D3": -0.55, "ωB97M-V": -0.53}, {"member": "fluorinated monoclinic HfO₂(-111), with 18.3 F per nm²", "note": "0.8 per nm²; N bonded to the surface's Hf at 2.40 Å, with 1 Hf–F bond of the slab opened; counted from a metastable form of the clean slab; in r²SCAN+rVV10 its class is unchecked against measurements; in RPA+rSE its class is unchecked against measurements", "RPA+rSE": -1.43, "RPA": -1.39, "r²SCAN+rVV10": -1.45, "rev-vdW-DF2": -1.21, "RPBE-D3": -1.06, "HSE06-D3": -1.49, "ωB97M-V": -1.45}, {"member": "hydroxylated monoclinic HfO₂(-111), with 2.3 terminal OH and 2.3 bridging OH per nm²", "note": "0.8 per nm²; N bonded to the surface's Hf at 2.41 Å; in r²SCAN+rVV10 its class is unchecked against measurements; in RPA+rSE its class is unchecked against measurements", "RPA+rSE": -1.47, "RPA": -1.35, "r²SCAN+rVV10": -1.47, "rev-vdW-DF2": -1.29, "RPBE-D3": -1.24, "HSE06-D3": -1.5, "ωB97M-V": -1.5}, {"member": "hydroxylated monoclinic HfO₂(-111), with 2.3 terminal OH, 2.3 bridging OH and 2.3 H₂O per nm²", "note": "0.8 per nm²; N bonded to the surface's Hf at 2.48 Å; in r²SCAN+rVV10 its class is unchecked against measurements; in RPA+rSE its class is unchecked against measurements", "RPA+rSE": -1.26, "RPA": -1.1, "r²SCAN+rVV10": -1.25, "rev-vdW-DF2": -1.08, "RPBE-D3": -1.03, "HSE06-D3": -1.27, "ωB97M-V": -1.28}], "agreement": {"margin": 0.05, "all methods": {"on_each_member's_sign": {"agree": 5, "disagree": 0}, "on_each_pair's_order": {"agree": 6, "disagree": 0, "too_close_to_tell": 4}}, "RPA against RPA+rSE": {"on_each_member's_sign": {"agree": 5, "disagree": 0}, "on_each_pair's_order": {"agree": 7, "disagree": 0, "too_close_to_tell": 3}, "mean_difference": 0.118, "mean_absolute_difference_as_percent_of_the_mean_size": 9.5, "mean_absolute_difference_in_changes_between_members_as_percent_of_their_mean_size": 14.0}, "r²SCAN+rVV10 against RPA+rSE": {"on_each_member's_sign": {"agree": 5, "disagree": 0}, "on_each_pair's_order": {"agree": 8, "disagree": 0, "too_close_to_tell": 2}, "mean_difference": 0.012, "mean_absolute_difference_as_percent_of_the_mean_size": 1.6, "mean_absolute_difference_in_changes_between_members_as_percent_of_their_mean_size": 6.6}, "rev-vdW-DF2 against RPA+rSE": {"on_each_member's_sign": {"agree": 5, "disagree": 0}, "on_each_pair's_order": {"agree": 8, "disagree": 0, "too_close_to_tell": 2}, "mean_difference": 0.176, "mean_absolute_difference_as_percent_of_the_mean_size": 14.1, "mean_absolute_difference_in_changes_between_members_as_percent_of_their_mean_size": 12.7}, "RPBE-D3 against RPA+rSE": {"on_each_member's_sign": {"agree": 5, "disagree": 0}, "on_each_pair's_order": {"agree": 7, "disagree": 0, "too_close_to_tell": 3}, "mean_difference": 0.232, "mean_absolute_difference_as_percent_of_the_mean_size": 18.6, "mean_absolute_difference_in_changes_between_members_as_percent_of_their_mean_size": 27.5}, "HSE06-D3 against RPA+rSE": {"on_each_member's_sign": {"agree": 5, "disagree": 0}, "on_each_pair's_order": {"agree": 9, "disagree": 0, "too_close_to_tell": 1}, "mean_difference": -0.03, "mean_absolute_difference_as_percent_of_the_mean_size": 2.4, "mean_absolute_difference_in_changes_between_members_as_percent_of_their_mean_size": 5.7}, "ωB97M-V against RPA+rSE": {"on_each_member's_sign": {"agree": 5, "disagree": 0}, "on_each_pair's_order": {"agree": 8, "disagree": 0, "too_close_to_tell": 2}, "mean_difference": -0.018, "mean_absolute_difference_as_percent_of_the_mean_size": 1.4, "mean_absolute_difference_in_changes_between_members_as_percent_of_their_mean_size": 2.6}}}]}